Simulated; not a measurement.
{"material": "I4/m Zr₅Te₄(100) on F-43m SiGe(110)", "family": "metals on semiconductors and insulators", "design": {"substrate": "SiGe", "film": "Zr5Te4", "fit": 1}, "method": "One abrupt interface between two stoichiometric slabs in vacuum, at 0 K, with the film strained to the substrate. Each crystal was relaxed beforehand in r²SCAN+rVV10 in VASP. The learned potential PET-MAD ranked its faces and endings, and with D3 chose the arrangement, and but for a ferromagnet set the film's thinning and inner displacements and each slab's far face, which DFT holds as they are. r²SCAN+rVV10 in our DFT code (PAW, 480 eV, dipole correction) relaxed up to 6 Å on each side of the interface, and the same atoms of each slab alone, for up to three pairs of endings. The values are those of the pair with the highest work of separation less what its two cuts cost in the potential. Band edges are those of the unstrained bulk crystals in HSE06, plus any spin–orbit shift from r²SCAN in VASP, lined up by the atoms' potentials in each slab's middle, and followed to the interface along any field there.", "check_against_measurements": {"summary": "The barriers were compared with published measurements on 249 pairs, whatever face was measured and with a pair's two barriers related by its measured gap, and were 0.45 eV off for electrons and 0.53 for holes (root mean square), with the largest misses on wide gaps. Their differences between two substrates under one metal beat predicting none, though for electrons only narrowly without the gaps of over 5 eV, but those between two metals on one substrate didn't: they were 0.44 eV off against 0.38, though 70% of those measured at 0.2 eV or more had the right sign. The works were compared with those of 62 pairs, mostly from liquid drops on ceramics or glass and then raised by 28% (the median by which the solid metals' calculated surface energies exceed their liquids' measured surface tensions), and were 0.76 J/m² too high on average, most of all on nitrides, SiC and diamond, and their differences were worse than predicting none (1.04 against 0.54 J/m²). The dipole is unchecked. Where two metals' barriers were calculated to differ by 0.65 eV or more, the measured difference was typically a third of that, so a ranking of metals is the calculation's, and may not hold in real contacts. The 25 electron barriers that were calculated at 0.6 eV or less, with 1.5 eV or more for holes, were 0.5 eV too low on average. About a fifth of the library was added after this comparison: most of its magnets, ordered alloys and semimetals, every crystal of over 24 atoms, and those with Pr, Nd or a noble gas. Eleven electron barriers with those metals, seven of them Cr's, were then 0.77 eV off, or 0.43 without Cr on BN, which was 2.2 eV too low. Three more were stopped unfinished.", "properties": {"electron barrier": {"bar": "missed, with an error in a change of substrate of 0.63 eV, against a bar of 0.40 and 1.31 for predicting no change", "least_change_taken_as_resolved": "0.65 eV"}, "hole barrier": {"bar": "missed, with an error in a change of substrate of 0.80 eV, against a bar of 0.40 and 1.71 for predicting no change", "least_change_taken_as_resolved": "0.8 eV"}}, "failed": {"a barrier's change between two metals on one substrate": "an error of 0.44 eV, against a bar of 0.40 and 0.38 for predicting no change", "work of separation": "an error in a change of 1.04 J/m², against a bar of 0.45 and 0.54 for predicting no change"}}, "known_limit": "Against measurements of liquid metals on crystals with a gap, this method's works of separation did worse than predicting no change. They are those of ideal, clean faces, and can be many times the measured ones, above all on diamond, SiC and nitrides. Our DFT code often warns that a k-mesh, which is shifted off Γ, lacks the crystal's symmetry. For 107 bulk crystals with that warning, the HSE06 gaps were within 0.1 eV of VASP's. Its effect on the slabs is untested. A slab of diamond, Si, Ge or a Si–Ge alloy has its far face, away from the interface, capped with hydrogen, which the counts of atoms include.", "warnings": ["Nothing tests whether the two crystals would react, or whether this interface could be grown. Other faces, endings or oxygen contents can give very different values."], "caution": "Some of these results are doubtful; see the notes after them.", "substrate": {"formula": "SiGe", "space_group": "F-43m", "lattice_lengths_A": [5.53, 5.53, 5.53], "face": "(110)", "cells_in_the_ending": 1, "outer_planes_before_relaxing": "SiGe, SiGe at 2.0 Å", "hse06_gap_eV": 1.01, "spin_orbit_coupling_included": true, "bare_ionisation_energy_eV": 5.17, "bare_electron_affinity_eV": 4.16}, "film": {"formula": "Zr5Te4", "space_group": "I4/m", "lattice_lengths_A": [10.804, 10.804, 3.87], "face": "(100)", "cells_in_the_ending": 1, "outer_planes_before_relaxing": "Te, Zr at 1.0 Å, Zr at 1.6 Å, Te at 2.5 Å", "bare_work_function_eV": 3.52}, "fit": "1 cell of Zr₅Te₄(100) on 2 of SiGe(110), with [001] along [1-10], in 43.3 Å² and 79 atoms; the film is strained by +2.4% and +1.1% in the plane and −1.8% along its normal", "values": {"electron_barrier_eV": 0.81, "hole_barrier_eV": 0.2, "work_of_separation_J_per_m2": 1.34, "shortest_distance_across_A": 2.67, "interface_dipole_eV": -1.45}, "standard_errors": {}, "definitions": {"electron_barrier_eV": "The substrate's conduction edge less the Fermi level.", "hole_barrier_eV": "The Fermi level less the substrate's valence edge.", "work_of_separation_J_per_m2": "The energy to part the interface into two relaxed slabs, with the film still strained.", "shortest_distance_across_A": "The shortest distance between an atom of the substrate and one of the film.", "interface_dipole_eV": "How far joining raises the film's levels against the substrate's, from where a common vacuum level puts them."}, "search": ["the learned potential PET-MAD, with D3's dispersion, relaxed 32 placings, and has a work of separation of 1.30 J/m² for this one", "SiGe ends, before relaxing and in one cell of its face, in SiGe, SiGe at 2.0 Å", "Zr₅Te₄ ends, before relaxing and in one cell of its face, in Te, Zr at 1.0 Å, Zr at 1.6 Å, Te at 2.5 Å"], "other_endings": [], "bonding": "shortest distance across 2.67 Å (Zr–Si, the film's atom first); contacts within 1.17 times their covalent radii and 0.7 Å of both atoms' shortest: Zr–Si 4.6 per nm² at 2.67–2.69 Å, Zr–Ge 9.2 per nm² at 2.98–3.19 Å", "structure": {"cell_A": [[3.911, 0.0, 0.0], [0.0, 11.061, 0.0], [0.0, 0.0, 53.76]], "symbols": "Ge Si Ge Si Ge Si Ge Si Ge Si Ge Si Ge Si Ge Si Ge Si Ge Si Ge Si Ge Si H H Ge Si Ge Si Ge Si Ge Si Ge Si Ge Si Ge Si Ge Si Ge Si Ge Si Ge Si Ge Si H H Te Zr Zr Te Zr Te Zr Zr Te Te Zr Zr Te Zr Te Zr Zr Te Te Zr Zr Te Zr Te Zr Zr Te", "substrate_atoms": 52, "positions_from_the_learned_potential_A": [[1.96, 2.75, 7.94], [0.01, 1.4, 7.92], [0.01, 0.0, 9.86], [1.96, 4.15, 9.86], [1.96, 2.77, 11.81], [0.0, 1.38, 11.81], [0.0, 0.0, 13.77], [1.96, 4.15, 13.77], [1.96, 2.77, 15.72], [0.0, 1.38, 15.72], [0.0, 5.53, 17.68], [1.96, 4.15, 17.68], [1.96, 2.77, 19.63], [0.0, 1.38, 19.63], [0.0, 0.0, 21.59], [1.96, 4.15, 21.59], [1.96, 2.77, 23.54], [0.0, 1.38, 23.54], [3.91, 0.01, 25.54], [1.95, 4.15, 25.51], [1.95, 2.72, 27.45], [3.9, 1.35, 27.57], [0.0, 0.33, 29.77], [1.95, 3.88, 29.52], [1.96, 3.64, 6.69], [0.01, 0.52, 6.72], [1.96, 8.28, 7.94], [0.01, 6.93, 7.92], [0.01, 5.53, 9.86], [1.96, 9.68, 9.86], [1.96, 8.3, 11.81], [0.0, 6.91, 11.81], [0.0, 5.53, 13.77], [1.96, 9.68, 13.77], [1.96, 8.3, 15.72], [0.0, 6.91, 15.72], [0.0, 11.06, 17.68], [1.96, 9.68, 17.68], [1.96, 8.3, 19.63], [0.0, 6.91, 19.63], [0.0, 5.53, 21.59], [1.96, 9.68, 21.59], [1.96, 8.3, 23.54], [0.0, 6.91, 23.54], [0.0, 5.54, 25.49], [1.95, 9.69, 25.47], [1.95, 8.32, 27.42], [3.91, 6.92, 27.44], [3.9, 5.31, 29.23], [1.96, 10.03, 29.14], [1.96, 9.17, 6.69], [0.01, 6.05, 6.72], [3.91, 6.98, 47.07], [1.95, 8.84, 45.94], [1.95, 5.7, 45.3], [3.91, 10.62, 44.7], [3.91, 7.59, 44.0], [3.91, 4.49, 43.5], [1.96, 9.7, 42.66], [1.96, 6.18, 42.03], [1.95, 1.45, 41.76], [3.91, 8.19, 41.0], [3.91, 3.42, 40.78], [3.9, 11.03, 40.16], [1.95, 5.07, 39.32], [1.95, 2.06, 38.74], [1.95, 10.1, 38.16], [3.91, 4.13, 37.33], [3.91, 0.69, 36.7], [3.91, 6.98, 36.47], [1.95, 2.65, 35.74], [1.95, 8.98, 35.42], [1.95, 5.49, 34.88], [3.91, 10.64, 33.94], [3.91, 7.53, 33.52], [3.91, 4.45, 32.96], [1.95, 9.89, 31.8], [1.95, 5.86, 31.35], [3.91, 8.02, 30.67]], "relaxed_positions_A": [[1.96, 2.75, 7.94], [0.01, 1.4, 7.92], [0.01, 0.0, 9.86], [1.96, 4.15, 9.86], [1.96, 2.77, 11.81], [0.0, 1.38, 11.81], [0.0, 0.0, 13.77], [1.96, 4.15, 13.77], [1.96, 2.77, 15.72], [0.0, 1.38, 15.72], [0.0, 5.53, 17.68], [1.96, 4.15, 17.68], [1.96, 2.77, 19.63], [0.0, 1.38, 19.63], [0.0, 0.0, 21.59], [1.96, 4.15, 21.59], [1.96, 2.77, 23.54], [0.0, 1.38, 23.54], [3.91, 0.02, 25.54], [1.95, 4.14, 25.51], [1.96, 2.75, 27.48], [3.91, 1.36, 27.57], [-0.0, 0.28, 29.75], [1.95, 3.9, 29.59], [1.96, 3.64, 6.69], [0.01, 0.52, 6.72], [1.96, 8.28, 7.94], [0.01, 6.93, 7.92], [0.01, 5.53, 9.86], [1.96, 9.68, 9.86], [1.96, 8.3, 11.81], [0.0, 6.91, 11.81], [0.0, 5.53, 13.77], [1.96, 9.68, 13.77], [1.96, 8.3, 15.72], [0.0, 6.91, 15.72], [0.0, 11.06, 17.68], [1.96, 9.68, 17.68], [1.96, 8.3, 19.63], [0.0, 6.91, 19.63], [0.0, 5.53, 21.59], [1.96, 9.68, 21.59], [1.96, 8.3, 23.54], [0.0, 6.91, 23.54], [-0.0, 5.53, 25.48], [1.95, 9.69, 25.47], [1.95, 8.31, 27.4], [3.91, 6.91, 27.43], [3.91, 5.32, 29.23], [1.95, 9.96, 29.14], [1.96, 9.17, 6.69], [0.01, 6.05, 6.72], [3.91, 6.95, 47.11], [1.95, 8.81, 45.98], [1.95, 5.68, 45.34], [3.91, 10.59, 44.74], [3.91, 7.57, 44.03], [3.91, 4.46, 43.54], [1.96, 9.67, 42.7], [1.96, 6.16, 42.07], [1.95, 1.43, 41.8], [3.91, 8.17, 41.04], [3.91, 3.4, 40.81], [3.91, 11.01, 40.19], [1.96, 5.05, 39.36], [1.96, 2.03, 38.77], [1.95, 10.08, 38.19], [3.91, 4.11, 37.37], [3.91, 0.67, 36.74], [3.91, 6.95, 36.51], [1.95, 2.62, 35.78], [1.95, 9.03, 35.42], [1.95, 5.44, 34.94], [3.91, 10.65, 33.93], [3.91, 7.52, 33.57], [3.91, 4.43, 33.0], [1.95, 9.87, 31.8], [1.95, 5.88, 31.42], [3.91, 7.99, 30.72]], "largest_force_eV_per_A": 0.059}, "notes_on_the_results": {"warnings": ["Alone, the slab of SiGe has states deep in its gap, as a face that isn't fully reconstructed does. Its bare levels, the dipole and the work may therefore be far from a real surface's."]}, "run_times": ["structure search with the learned potential PET-MAD and D3 (79 atoms): 125 s on 16 vCPUs (AMD EPYC).", "r²SCAN+rVV10 potentials and edges of a bulk crystal in our DFT code (2 atoms): 3 s on 16 vCPUs (AMD EPYC).", "HSE06 band edges of a bulk crystal in our DFT code (2 atoms): 4 s on 16 vCPUs (AMD EPYC).", "r²SCAN+rVV10 relaxation of a slab in our DFT code, 3 runs (27 to 79 atoms): 34 to 187 s each on 16 vCPUs (AMD EPYC, Intel Xeon).", "r²SCAN+rVV10 single point of a slab in our DFT code, 3 runs (27 to 79 atoms): 30 to 203 s each on 16 vCPUs (AMD EPYC)."]}